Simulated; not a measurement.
{"formula": "Ra2Cu2PuSe5", "space_group": "C2/m", "property": "Bader charges", "method": {"name": "r²SCAN+rVV10, with Bader's analysis of the density", "program": "our DFT code", "known_error": "In our tests on over 100 crystals, our DFT code's and VASP's mean charges of an element differed by 0.01 e in the median, and by about 0.3 e at most, in perchlorates, where our DFT code's match a calculation with all the electrons."}, "notes": ["Sites are numbered by element in the order of the structure's list, and are given only where an element's atoms differ by 0.05 e or more.", "A Bader charge is not an oxidation state: in a salt it's usually smaller, and in an alloy it also counts how the atoms share the space.", "Our own script averages the atoms' charges, and gives any maximum of the density on a bond between two like atoms of a non-metal or metalloid to those atoms.", "The values leave out spin–orbit coupling.", "The remaining notes are on the crystal's structure and ground state.", "Nearly all the compounds of Ra from which the hull is built are copies of like elements' compounds, so a missing competing phase is likelier than usual.", "A partly filled 5f shell has several states in r²SCAN, and a calculation can end in one that is up to 0.1 eV per atom above the lowest, with another gap and another ranking of the magnetic orders.", "r²SCAN puts the filled 5f levels of plutonium too high and the empty ones too low, so the real gap may be much wider than r²SCAN's.", "The ground state's band edges weren't searched for again with spin–orbit coupling, so its gap with that may be too wide. The ground state's two gaps alone don't show whether spin–orbit coupling has inverted the bands.", "r²SCAN+rVV10 can choose the wrong magnetic order, or give one to a crystal that really has none."], "caution": "The crystal's structure or ground state is in some doubt; see the notes after the results.", "values": {"mean_charges_e": {"Ra": 1.48, "Cu": 0.37, "Pu": 1.76, "Se": -1.09}, "charges_of_unlike_sites_e": {"Se1": -1.17, "Se2": -1.04, "Se3": -1.11}, "mean_basin_volumes_Å3": {"Ra": 30.3, "Cu": 14.6, "Pu": 20.1, "Se": 31.8}}, "structure": {"cell": {"a": 14.336, "b": 4.268, "c": 9.738, "beta": 115.6}, "sites": [["Ra", "4i", 0.1775, 0, 0.702], ["Cu", "4i", 0.4503, 0, 0.7092], ["Pu", "2a", 0, 0, 0], ["Se", "2d", 0, 0.5, 0.5], ["Se", "4i", 0.1417, 0, 0.31], ["Se", "4i", 0.3872, 0, 0.0612]], "relaxed_in": "r²SCAN+rVV10", "starting_structure": "a guess, made by putting other elements into another crystal's structure, with its cell estimated from like compounds, by learned potentials and a fit to DFT's volumes"}, "ground_state": {"method": "r²SCAN+rVV10", "program": "our DFT code", "energy_above_hull_meV_per_atom": 0, "magnetic_order": "antiferromagnetic"}, "notes_on_the_results": {"notes": ["The remaining notes are on the crystal's structure and ground state.", "The ground state's moments on plutonium are the spins alone, without the orbital moments that spin–orbit coupling brings. The real moments on plutonium, and their order, may be quite different, or they may vanish.", "In its magnetic order, a distortion shifts atoms by up to 0.01 Å, which is averaged out in the structure that is given."]}, "run_times": {"this_property": ["Our DFT code, r²SCAN+rVV10 single point with Bader charges (20 atoms, 200 k-points, spin-polarised): 9.4 min on 16 vCPUs (Intel Xeon)."]}}